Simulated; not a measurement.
{"formula": "IrNb3(PO4)6", "space_group": "R3", "property": "effective masses", "method": {"name": "r²SCAN without spin–orbit coupling or phonons, as the bare bands' conductivity masses, averaged over each edge's carriers at 300 K", "program": "The DFT code and BoltzTraP2 26.3.1"}, "notes": ["A carrier's mass is the harmonic mean over directions.", "The distance to the next band is the least at one k-point, among the states within 0.1 eV of the edge.", "A density-of-states mass gives the effective density of states at 300 K, and can lie under the conductivity mass where a band isn't parabolic.", "Spin–orbit coupling on its heavy atoms can change the masses markedly.", "Values are capped at 50 mₑ. A heavier mass is only rough, and the interpolation's noise can make it far too light.", "Coordinates of k are in the reciprocal axes of the conventional cell.", "The remaining notes are on the crystal's structure and ground state.", "In our tests on compounds of Rh, Ir, Pd, Pt or Au with oxygen or a halogen, the gap in r²SCAN was typically 30 to 50% narrower than HSE06's, which may itself be too wide.", "With spin–orbit coupling a gap in r²SCAN is usually too narrow, so it needn't be nearer the real one than the gap without."], "caution": "Some of these results are doubtful; see the notes after them.", "values": {"electron_mass_mₑ": 7.1, "electron_masses_by_direction_mₑ": {"in the ab plane": 7.4, "along c": 6.4}, "electron_density_of_states_mass_mₑ": 8.4, "effective_density_of_conduction_states_at_300_K_per_cm3": 6.1e+20, "conduction_bottom_at": "zone-boundary point k = (0, 0, 1.5)", "distance_to_the_next_conduction_band_eV": 0.0, "hole_mass_mₑ": "over 50", "hole_masses_by_direction_mₑ": {"in the ab plane": "over 50", "along c": "over 50"}, "hole_density_of_states_mass_mₑ": 37, "effective_density_of_valence_states_at_300_K_per_cm3": 5.7e+21, "valence_top_at": "zone-boundary point k = (0, 0, 1.5)", "distance_to_the_next_valence_band_eV": 0.0}, "structure": {"cell": {"a": 8.592, "c": 22.291}, "sites": [["Ir", "3a", 0, 0, 0.002], ["Nb", "3a", 0, 0, 0.2171], ["Nb", "3a", 0, 0, 0.4991], ["Nb", "3a", 0, 0, 0.7138], ["P", "9b", 0.0053, 0.2808, 0.105], ["P", "9b", 0.0067, 0.7179, 0.6079], ["O", "9b", 0.0067, 0.8188, 0.5508], ["O", "9b", 0.0041, 0.8153, 0.2664], ["O", "9b", 0.0565, 0.2152, 0.7605], ["O", "9b", 0.0719, 0.2209, 0.0525], ["O", "9b", 0.1471, 0.4786, 0.1167], ["O", "9b", 0.1587, 0.4743, 0.8297], ["O", "9b", 0.1764, 0.7146, 0.3278], ["O", "9b", 0.188, 0.7354, 0.614]], "relaxed_in": "r²SCAN", "starting_structure": "a guess, made by putting other elements into another crystal's structure, and relaxing or resizing it with learned potentials"}, "ground_state": {"method": "r²SCAN", "program": "dft", "energy_above_hull_meV_per_atom": 0, "magnetic_order": "none"}, "notes_on_the_results": {"notes": ["Holes, whose edge lies at the zone-boundary point k = (0, 0, 1.5): 310 mₑ in the ab plane and 97 along c, with a harmonic mean of 180. Their density-of-states mass, with all bands and valleys, is 37.4 mₑ. At the edge's own wavevector, the next band lies 0.02 eV lower. Among the states within 0.1 eV of the edge, that vertical distance falls to zero."], "on_the_method": {"known_error": "We have no test on bands as narrow as its electrons' and holes', whose masses depend strongly on the functional, and whose real carriers often hop as small polarons."}}, "run_times": {"this_property": ["r²SCAN single point with band energies, 5 runs (34 atoms, 25 k-points): from 22 s (bands at 23 k-points) to 2.4 min (bands at 320 k-points) on 16 vCPUs (AMD EPYC), summing to 6.6 min.", "r²SCAN single point with band energies (34 atoms, 25 k-points, bands at 1 k-point): 25 s on 4 vCPUs (AMD EPYC).", "BoltzTraP2, band interpolation and Boltzmann transport (34 atoms, 9 bands, 211 irreducible k-points): 5 s on 4 vCPUs (Intel Xeon).", "Together these used 1.8 vCPU-hours."]}}